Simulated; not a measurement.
{"film": "amorphous In–W oxide (In:W = 5:1)", "defect": "one H in an oxygen vacancy", "series": "Single H atoms in oxygen vacancies in amorphous In–W oxide (In:W = 5:1), from site to site", "method": "Plane-wave PAW DFT in our DFT code, at the one k-point (¼, ¼, ¼) and at the film's own fixed lattice. r²SCAN found the structures, with the middle of a smooth cutoff at 330 eV in the searches and then at 540 eV. HSE06, DD-PBE0 and HISS are single points at those structures, at 510 eV. DD-PBE0 has 1/ε∞ = 0.258 of exact exchange, by the film's calculated ε∞, and HISS is a double range-separated hybrid. An even number of electrons was relaxed without spin, and then tested for a lower magnetic state in r²SCAN, but in the hybrids' single points only at saddles with a narrow gap, and where W has about a fifth or more of r²SCAN's highest filled level. \"HSE06, relaxed\" is no single point, but has each structure converged again in HSE06. At each charge DFT relaxed starting structures about the site, and for a full shell that stayed there a learned potential proposed more. The lowest form at the site was taken, which needn't be the lowest in the cell. Where hops were searched, it then settled, step by step, into any lower minimum that it reaches with its electrons kept, either over less than 0.2 eV or, if that minimum is no hop away, by a way no higher than its lowest hop. Values are for the settled form unless they say otherwise. No search was made for single electrons on one or two W ions, which r²SCAN may not hold. Only forms with the H on metal were searched, and a hydroxyl beside trapped electrons may lie lower, as one did by 1.1 eV in r²SCAN in a cell of amorphous SnO₂. Further electrons count as the defect's if a metal within 4.2 Å of the H has a good share of them, so their trap may be a new bond beside it. Some starts at −1 moved metals, an O or the H by 1 to 3 Å to make room for one, and how fast such a form arises is unknown. The learned potential followed up only the first round of those starts, and only where that gave a new or lower form. A hop moves an O or H by over 1.5 Å to another site, or changes what an H is bonded to. It keeps any trapped electrons at every minimum and saddle on its way, and in r²SCAN has a barrier back of at least 0.15 eV. Its barrier is r²SCAN's highest saddle over the start, with no zero-point energy or correction for images. Where it has several, those within 0.1 eV of that one were tested too, and some lower ones, as where its prefactor is large. Its rate adds the waiting time over any of them that lengthens the wait by a quarter or more in some method. An untested one may still be the slowest. A rate is along that one way, and counts no time in any minimum but the start. A hop's end may fall further. A single hop may be undone, so these aren't the activation energies of diffusion. Climbing-image nudged elastic bands (NEBs) ran towards the likeliest neighbouring minima. A saddle was sought at each hump, and any that converged was relaxed down both sides, until saddles, or NEBs with no hump, joined the two ends, or a few rounds had run. The lowest hops found are given, with each sort of end in turn. Rates are from harmonic transition-state theory with quantum modes and no thermal expansion, times Skodje and Truhlar's tunnelling factor for a parabolic barrier. A prefactor is one saddle's rate divided by exp(−barrier/kT), so it includes the zero-point energy, which the barrier leaves out. Every method's rate has r²SCAN's prefactor, in which any other mode within 15 cm⁻¹ of zero counts as 15. The modes are the whole cell's, at the lower cutoff. Structures and charges are r²SCAN's. A metal counts as bonded to O and to H within 2.65 and 2.45 Å for In and 2.55 and 2.25 Å for W. A bond to O is broken or made if it passes that by 0.15 Å on both sides. Coordinates are in Å from the O, the vacant site, the H or the middle of two H.", "film's_making": "The film is modelled by 6 cubic and periodic cells of 165 atoms, with no surface and no hydrogen of their own. They're fully oxidised (In at +3, W at +6), so no cation dopes them, and they have no carriers. A learned potential cooled each from a melt, at 30 K/ps from 1,900 to 700 K, at no pressure. Its cations began mixed at random, and cells so small can't show whether they would separate. r²SCAN relaxed the cells to zero pressure, though a cube keeps a shear stress, mostly of 1 to 2 GPa, and aged them: it put a vacancy (neutral, and +2) or a proton at each O, or a hydride beside each metal atom, relaxed, undid that and relaxed again, and kept forms that were over 0.04 eV lower with no O–O or metal–metal bond. A wider search can still find lower ones. A sputtered or ALD film isn't made so, and its structure may differ.", "known_errors": "A random sample of defects was repeated, across some tens of amorphous oxides of In or Sn with various other cations. At the same structures, 55 r²SCAN barriers differed in VASP by 0.04 eV (root mean square; 5% of their mean). Against the RPA at the same structures, 227 barriers differed by 14% of their mean in r²SCAN, 8% in HSE06, 7% in DD-PBE0 and 18% in HISS (root mean squares). On average r²SCAN's were 7% lower, and HISS's 7% higher. The following tests are of the same methods in amorphous In–Ga–Zn oxides, and not in this film. At 34 sites r²SCAN's search was repeated with twice the effort and another seed. Of their 50 lowest barriers, 37 stayed within 0.05 eV. The rest moved by a median of 24%, and three several-fold, mostly as the defect began in another form. At the full cutoff and with opposite finite differences, 12 hops' r²SCAN prefactors moved by 0.08 of a decade (root mean square; 20%), but the harmonic approximation itself wasn't tested. Converged again in cells eight times as large, in r²SCAN at the lower cutoff, 61 barriers moved by 0.10 eV (root mean square; 12% of their mean), and most where the defect rearranges the film widely. Nine more had saddles whose filled level lay over r²SCAN's conduction edge or within 0.3 eV of it, and at least four of those ionised. Even with their electrons kept at the defect, the nine fell by 25% on average (17% in HSE06 at those structures), and two by over 75%.", "lab_check": "Nothing that this method gives for defects in this film has been checked against measurements. Against six measured amorphous oxides with Sn or Mg, HSE06's gaps were on average 31% too narrow, and HISS's and DD-PBE0's 12 and 15% off (root mean squares). What follows is of the same method in oxides of In, Ga and Zn alone. We found no measured barrier or rate that is known to be this defect's, so these values are unchecked. Models of films' anneals and transistors' drift that were built on like calculations have missed their tests against measurements.", "cell": {"atoms": "In50 W10 O105", "side_Å": 13.28, "film's_density_g/cm³": 6.73}, "site": "cell 2, site 117 (In2W), an O that was chosen at random, apart from its cell's others", "charges": [{"charge": "+1", "start": {"vacant_O_site_in_the_perfect_film": {"its_metals_(and_how_many_O_each_has)": "W at 1.98 Å (6 O), In at 2.13 Å (6 O), In at 2.13 Å (5 O)", "Bader_charge_e": -1.25, "electron's_potential_energy_over_the_mean_at_O_eV": 0.26}, "hydrogen_is": "H on metal", "hydrogen": [{"nearest_O_Å": 2.554, "its_metals": "In at 1.83 Å (5 O), W at 2.25 Å (5 O)", "Bader_charge_e": -0.45}]}, "search": "50 relaxations at neighbouring places, 30 NEBs and 34 saddles", "ionising": "It can give electrons to the conduction band, as it becomes a hydroxyl. In r²SCAN the lowest such way found has its top 1.70 eV over the start. That is only an upper bound, and has no rate, since the band lies well over its true edge at this k-point.", "hops": [{"hop": "from H on metal to a hydroxyl", "saddles_on_the_way": 1, "H_moves_Å": [2.75], "film's_change": {"furthest_move": "In by 0.84 Å", "move_over_0.5_Å": "1 In", "bonds_broken": "1 In–O"}, "saddle": {"its_unstable_mode_moves_most": "H", "hydrogen": [{"nearest_O_Å": 1.305, "next_O_Å": 2.57, "between_those_O_Å": 2.59, "nearest_O's_metals": "W at 1.91 Å (5 O), In at 2.29 Å (5 O)", "its_metals": "In at 2.02 Å (4 O)", "Bader_charge_e": 0.15}], "atoms_within_3.5_Å_of_the_moving_H_xyz": "H 0.00 0.00 0.00; O 0.67 -0.98 0.55; In -0.76 1.43 -1.19; W 0.48 -2.04 -1.03; O 1.68 -0.69 -1.83; O -0.54 2.66 1.04; In 2.85 0.75 -0.78; In 0.56 -1.00 2.83; O -1.05 -2.86 -0.24; O 2.92 0.85 1.26; O -2.37 0.80 2.22; O 0.02 1.09 3.20; O -1.10 -2.19 2.33; O -0.32 -2.01 -2.71; O 1.95 2.53 -1.19", "imaginary_wavenumber_cm⁻¹": 1297}, "end": {"hydrogen_is": "a hydroxyl", "hydrogen": [{"nearest_O_Å": 0.991, "next_O_Å": 1.78, "between_those_O_Å": 2.76, "nearest_O's_metals": "W at 2.01 Å (5 O), In at 2.26 Å (5 O)", "Bader_charge_e": 0.62}], "trapped_electrons": {"of_the_highest_filled_level": "In with 4 O has 19% (and gains 0.54 e), In with 5 O has 18% (and gains 0.55 e)", "closest_of_those_metals": "In–In at 2.78 Å, against 3.15 in the perfect film"}}, "end_over_the_start_eV": {"r²SCAN": 0.39, "HSE06": 0.35, "DD-PBE0": 0.38, "HISS": 0.58, "HSE06, relaxed": 0.39}, "barrier_eV": {"r²SCAN": 1.26, "HSE06": 1.21, "DD-PBE0": 1.23, "HISS": 1.36, "HSE06, relaxed": 1.22}, "barrier's_range_across_methods": {"eV": 0.15, "percent_of_their_mean": 12}, "zero-point_change_eV": -0.05, "rates": {"100 °C": {"prefactor_THz": 250.0, "log10_of_the_rate_per_second": {"r²SCAN": -2.6, "HSE06": -1.9, "DD-PBE0": -2.2, "HISS": -3.9, "HSE06, relaxed": -2.0}, "range_in_decades": 2.0, "H's_rate_over_D's": 3.7}, "250 °C": {"prefactor_THz": 90.0, "log10_of_the_rate_per_second": {"r²SCAN": 1.8, "HSE06": 2.3, "DD-PBE0": 2.1, "HISS": 0.9, "HSE06, relaxed": 2.2}, "range_in_decades": 1.4, "H's_rate_over_D's": 2.1}, "400 °C": {"prefactor_THz": 64.0, "log10_of_the_rate_per_second": {"r²SCAN": 4.4, "HSE06": 4.8, "DD-PBE0": 4.6, "HISS": 3.7, "HSE06, relaxed": 4.7}, "range_in_decades": 1.1, "H's_rate_over_D's": 1.7}}}, {"hop": "from H on metal to a hydroxyl", "saddles_on_the_way": 1, "H_moves_Å": [3.0], "film's_change": {"furthest_move": "In by 0.91 Å", "move_over_0.5_Å": "1 In", "bonds_broken": "1 In–O"}, "saddle": {"its_unstable_mode_moves_most": "H", "hydrogen": [{"nearest_O_Å": 1.385, "next_O_Å": 2.85, "between_those_O_Å": 2.87, "nearest_O's_metals": "W at 1.88 Å (6 O), In at 2.20 Å (6 O)", "its_metals": "In at 1.81 Å (3 O)", "Bader_charge_e": 0.1}], "atoms_within_3.5_Å_of_the_moving_H_xyz": "H 0.00 0.00 0.00; O -0.06 1.10 0.84; In -0.41 0.01 -1.76; W -1.07 0.76 2.38; In 1.24 2.47 -0.28; O -1.99 -0.74 1.90; O -2.46 0.61 -1.37; O 2.32 1.04 -1.55; O 0.37 -0.48 2.95; O 0.01 2.17 -2.12; O 1.28 -2.87 0.40", "imaginary_wavenumber_cm⁻¹": 1158}, "end": {"hydrogen_is": "a hydroxyl", "hydrogen": [{"nearest_O_Å": 0.973, "next_O_Å": 2.11, "between_those_O_Å": 2.6, "nearest_O's_metals": "W at 2.17 Å (6 O), In at 2.28 Å (6 O), In at 2.44 Å (5 O)", "Bader_charge_e": 0.59}], "trapped_electrons": {"of_the_highest_filled_level": "In with 4 O has 20% (and gains 0.59 e), In with 5 O has 16% (and gains 0.50 e)", "closest_of_those_metals": "In–In at 2.78 Å, against 3.15 in the perfect film"}}, "end_over_the_start_eV": {"r²SCAN": 0.44, "HSE06": 0.39, "DD-PBE0": 0.41, "HISS": 0.63, "HSE06, relaxed": 0.43}, "barrier_eV": {"r²SCAN": 1.44, "HSE06": 1.41, "DD-PBE0": 1.43, "HISS": 1.56, "HSE06, relaxed": 1.39}, "barrier's_range_across_methods": {"eV": 0.17, "percent_of_their_mean": 12}, "zero-point_change_eV": -0.02, "rates": {"100 °C": {"prefactor_THz": 42.0, "log10_of_the_rate_per_second": {"r²SCAN": -5.8, "HSE06": -5.4, "DD-PBE0": -5.7, "HISS": -7.4, "HSE06, relaxed": -5.1}, "range_in_decades": 2.3, "H's_rate_over_D's": 2.6}, "250 °C": {"prefactor_THz": 23.0, "log10_of_the_rate_per_second": {"r²SCAN": -0.5, "HSE06": -0.2, "DD-PBE0": -0.4, "HISS": -1.6, "HSE06, relaxed": 0.0}, "range_in_decades": 1.6, "H's_rate_over_D's": 1.8}, "400 °C": {"prefactor_THz": 18.0, "log10_of_the_rate_per_second": {"r²SCAN": 2.5, "HSE06": 2.7, "DD-PBE0": 2.5, "HISS": 1.6, "HSE06, relaxed": 2.9}, "range_in_decades": 1.3, "H's_rate_over_D's": 1.6}}}, {"hop": "H moves among the metals", "saddles_on_the_way": 2, "H_moves_Å": [4.48], "film's_change": {"furthest_move": "In by 1.20 Å", "move_over_0.5_Å": "2 In and 7 O", "bonds_broken": "4 In–O", "bonds_made": "4 In–O"}, "saddle": {"its_unstable_mode_moves_most": "H", "hydrogen": [{"nearest_O_Å": 2.297, "its_metals": "In at 1.74 Å (3 O)", "Bader_charge_e": -0.36}], "atoms_within_3.5_Å_of_the_moving_H_xyz": "H 0.00 0.00 0.00; In -0.47 1.67 -0.09; O 0.01 0.04 2.30; O 2.06 -1.23 0.70; O -0.67 1.23 -2.10; In -1.74 -2.09 -0.25; In 0.43 -0.43 -2.73; O -0.32 -2.17 -1.76; O -0.23 -2.55 1.27; W 0.97 -1.43 2.34; O 2.58 -0.14 -1.81; W 3.33 -0.09 0.00; O -1.65 2.63 1.36; O -3.12 -0.77 -1.16", "imaginary_wavenumber_cm⁻¹": 284}, "end": {"hydrogen_is": "H on metal", "hydrogen": [{"nearest_O_Å": 2.412, "its_metals": "In at 1.85 Å (5 O), In at 2.03 Å (5 O)", "Bader_charge_e": -0.44}]}, "end_over_the_start_eV": {"r²SCAN": 1.09, "HSE06": 1.28, "DD-PBE0": 1.29, "HISS": 1.58}, "barrier_eV": {"r²SCAN": 1.56, "HSE06": 1.55, "DD-PBE0": 1.56, "HISS": 1.73, "HSE06, relaxed": 1.59}, "barrier's_range_across_methods": {"eV": 0.18, "percent_of_their_mean": 11}, "zero-point_change_eV": -0.01, "rates": {"100 °C": {"prefactor_THz": 10.0, "log10_of_the_rate_per_second": {"r²SCAN": -8.1, "HSE06": -8.0, "DD-PBE0": -8.0, "HISS": -10.4, "HSE06, relaxed": -8.4}, "range_in_decades": 2.4, "H's_rate_over_D's": 1.2}, "250 °C": {"prefactor_THz": 11.0, "log10_of_the_rate_per_second": {"r²SCAN": -2.0, "HSE06": -1.9, "DD-PBE0": -1.9, "HISS": -3.6, "HSE06, relaxed": -2.2}, "range_in_decades": 1.7, "H's_rate_over_D's": 1.2}, "400 °C": {"prefactor_THz": 12.0, "log10_of_the_rate_per_second": {"r²SCAN": 1.4, "HSE06": 1.4, "DD-PBE0": 1.4, "HISS": 0.1, "HSE06, relaxed": 1.2}, "range_in_decades": 1.3, "H's_rate_over_D's": 1.3}}, "notes": ["At the end, relaxing in HSE06 led to another structure, with a move of 0.7 Å, so that has no value."]}]}], "note_on_the_runs": "A run of rough relaxations has up to four, with the time of all and the steps of the longest.", "run_times": ["rough r²SCAN relaxations of a search, in our DFT code, 17 runs (165 atoms): 561 to 2,971 s each on 4 vCPUs (AMD EPYC, Intel Xeon).", "rough r²SCAN bands, with their saddles and descents, in our DFT code, 30 runs (165 atoms): 588 to 8,826 s each on 4 vCPUs (AMD EPYC, Intel Xeon).", "r²SCAN saddle search and single point, in our DFT code, 4 runs (165 atoms): 290 to 432 s each on 8 vCPUs (AMD EPYC).", "single points in HSE06, DD-PBE0, HISS, with the search for lower states, in our DFT code, 6 runs (165 atoms): 47 to 85 s each on one H100.", "HSE06 saddle search and single point, in our DFT code, 3 runs (165 atoms): 47 to 81 s each on one H100.", "r²SCAN relaxation and single point, in our DFT code, 3 runs (165 atoms): 373 to 484 s each on 8 vCPUs (AMD EPYC, Intel Xeon).", "HSE06 relaxation and single point, in our DFT code, 3 runs (165 atoms): 35 to 38 s each on one H100.", "the whole cell's rough r²SCAN force constants, by finite differences, in our DFT code, 4 runs (165 atoms): 179 to 205 s each on one H100."]}